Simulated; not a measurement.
{"property": "nucleation of a metal on a surface: a small cluster, flat against heaped", "metal": "Fe", "atoms": 3, "substrate": "bare monoclinic HfO₂(-111)", "series": ["Fe clusters on bare monoclinic HfO₂(-111), by the number of atoms", "Clusters of 3 atoms on bare monoclinic HfO₂(-111), by the metal", "Clusters of 3 Fe atoms, by the substrate"], "slab": "The slab was cut from the bulk crystal, with 3 trilayers, of which the lowest is held. Its back is bare and relaxed. Its cell has 108 atoms.", "method": "Plane-wave PAW DFT, with a dipole correction, a 2×2 k-mesh and 0.03 eV of Gaussian smearing, from which the energies are extrapolated to none. r²SCAN+rVV10 (cutoff 570 eV) chose the structures. PBEsol (510 eV) and rev-vdW-DF2 (510 eV) relaxed those again wherever they give a value, with no wider search. All are on r²SCAN+rVV10's lattice. In the DFT code each final energy had a search for lower electronic states with collinear spins, which doesn't try every magnetic order. There is no spin–orbit, zero-point or thermal term, and no vibrations were calculated. The free atom is in each method's lowest state, which needn't be the real atom's.", "search": "The learned potentials PET-MAD-S v1.6.0 and PET-OMat-S v1.0.0 (with D3) and a third one relaxed 370 random, grown and altered starts, and any that split or came within 4.3 Å of its periodic image was dropped. r²SCAN+rVV10 at 450 eV on a 1×1 k-mesh shifted off Γ began to relax 19 of their low structures, and went on with 9, of which 3 had the full settings. A potential also chose some of the relaxations' steps, but every structure here ends on DFT's own forces (at most 0.06 eV/Å, or 0.08 in the other relaxed methods).", "definitions": "A cluster is heaped if an atom sits on top of others, or stands over 1.2 Å above one and clearly further from the slab, so an upright one counts. Any other is called flat, and can be tilted, puckered or even three-dimensional. Either may be a saddle. One under which a bond of the slab has parted counts apart, as reacted. Reactions, alloying and defects weren't searched for. But for their difference, the energies are of the lower of flat and heaped, and a positive binding is a gain.", "known_errors": "This method missed our own marks against measurements. In r²SCAN+rVV10, dimers' binding on metals had a median error of 47% (0.09 eV; always guessing the measured median gives 34%), too strong in 6 of 14, with the right sign in 10 of 11 changes over 0.1 eV. Lone atoms' binding, nearly all on metals, had a median error of 26% (0.53 eV; always guessing the measured median gives 15%), too strong in 21 of 26, with the right sign in 48 of 62 changes over 0.1 eV. Whether the flat cluster of six is the lower gave the observed wetting in 50 of 59 pairs, and wrongly said 'wets' in 9 and 'does not wet' in 0, while guessing that metals alone are wetted gets 50. No nitride, silica or passivated face was among these. A search of twice the effort from another seed, on 25 random pairs of this sort, ended over 0.1 eV lower for 8 of 129 structures and as much higher for 1 (by at most 1.2 eV, or 11% of that one's binding against free atoms). It found 6 forms that the first hadn't, and missed 3. With a denser mesh (and a metal one layer thicker) or a wider sheet, the binding per atom of 12 clusters of four against free atoms moved by at most 0.09 eV (2%). Heaped less flat moved by at most 0.11 eV (10% of its mean size), but for one case whose new search missed the lowest heap, by 2.0 eV.", "doubts": ["Some of these results are doubtful; see the notes after them."], "energies_eV": {"heaped less flat, for the whole cluster (positive if flat is lower)": {"r²SCAN+rVV10": 0.96, "PBEsol": 0.59, "rev-vdW-DF2": 0.47}, "binding per atom, against lone adatoms": {"r²SCAN+rVV10": 0.81, "PBEsol": 1.3, "rev-vdW-DF2": 1.18}, "binding of the last atom, against a lone adatom": {"r²SCAN+rVV10": 1.39, "PBEsol": 2.08, "rev-vdW-DF2": 1.88}, "energy per atom over the bulk metal": {"r²SCAN+rVV10": 2.02, "PBEsol": 2.25, "rev-vdW-DF2": 2.09}, "binding per atom, against free atoms": {"r²SCAN+rVV10": 2.86, "PBEsol": 3.41, "rev-vdW-DF2": 2.95}}, "agreement_on_the_sign": {"heaped less flat, for the whole cluster (positive if flat is lower)": "all 3 methods agree", "binding per atom, against lone adatoms": "all 3 methods agree"}, "structures_in_r²SCAN+rVV10": {"surface_cell_ang": [[11.87, 0.0], [-4.94, 11.03]], "flat": {"shape": "planar", "raised_atoms": 0, "distances_between_neighbours_ang": [2.4, 2.49, 2.51], "each_atom's_nearest_in_the_slab_ang": ["O 1.93", "O 2.18, O 2.19", "O 2.09, O 2.23"], "heights_over_the_clean_slab's_highest_atom_but_H_ang": [0.97, 0.61, 0.69], "largest_move_of_a_slab_atom_but_H_ang": 0.43, "bader_charge_e": 0.64, "atoms'_Hirshfeld_moments_muB": [2.8, 2.9, 2.9], "moment_of_the_cell_muB": 8.0, "highest_filled_and_lowest_empty_level_on_the_mesh_from_the_vacuum_eV": [-3.79, -2.91], "binding_within_the_cluster_lifted_off_and_frozen_eV": 4.03, "binding_of_that_frozen_cluster_to_the_slab_eV": 4.56, "distance_to_its_periodic_image_ang": 9.7, "atoms_from_its_middle_ang": ["Fe 1.35 -0.30 0.21", "Fe -0.45 1.39 -0.14", "Fe -0.90 -1.08 -0.07"], "nearest_slab_atoms_ang": ["O 2.51 -0.93 -1.20", "O -1.55 -1.03 -2.06", "O -0.60 3.49 -0.70", "O -0.74 1.38 -2.31", "O -1.15 -3.20 -0.69", "Hf 0.46 -0.40 -2.18", "Hf 0.63 2.95 -2.26", "Hf -2.71 0.77 -1.92", "Hf -2.82 -2.66 -1.73", "Hf 3.56 1.08 -1.63", "O -3.89 -0.82 -1.19", "O -3.28 2.86 -1.29"]}, "heaped": {"shape": "planar", "raised_atoms": 1, "distances_between_neighbours_ang": [2.22, 2.24, 2.28], "each_atom's_nearest_in_the_slab_ang": ["O 3.77", "O 1.97, O 2.25", "O 1.88"], "heights_over_the_clean_slab's_highest_atom_but_H_ang": [2.79, 0.88, 0.97], "largest_move_of_a_slab_atom_but_H_ang": 0.34, "bader_charge_e": 0.4, "atoms'_Hirshfeld_moments_muB": [3.1, 2.9, 2.4], "moment_of_the_cell_muB": 8.0, "highest_filled_and_lowest_empty_level_on_the_mesh_from_the_vacuum_eV": [-3.6, -2.72], "binding_within_the_cluster_lifted_off_and_frozen_eV": 4.3, "binding_of_that_frozen_cluster_to_the_slab_eV": 3.34, "distance_to_its_periodic_image_ang": 10.7, "atoms_from_its_middle_ang": ["Fe -0.28 0.12 1.24", "Fe -0.51 -1.00 -0.67", "Fe 0.79 0.88 -0.57"], "nearest_slab_atoms_ang": ["O 1.55 1.09 -2.28", "O -2.18 -1.56 -1.55", "O 0.57 -2.53 -1.91", "Hf -0.61 1.48 -2.83", "O -0.17 -0.52 -3.50", "Hf -1.17 -2.47 -3.13", "Hf 1.87 -1.01 -2.66", "Hf 2.50 3.04 -2.49"]}}, "lone_adatom": {"binding_against_the_free_atom_eV": {"r²SCAN+rVV10": 2.05, "PBEsol": 2.11, "rev-vdW-DF2": 1.77}, "in_r²SCAN+rVV10": {"each_atom's_nearest_in_the_slab_ang": ["O 1.89"], "heights_over_the_clean_slab's_highest_atom_but_H_ang": [1.02], "largest_move_of_a_slab_atom_but_H_ang": 0.35, "bader_charge_e": 0.19, "atoms'_Hirshfeld_moments_muB": [3.8], "moment_of_the_cell_muB": 4.0, "highest_filled_and_lowest_empty_level_on_the_mesh_from_the_vacuum_eV": [-4.47, -2.74]}}, "free_atom's_unpaired_electrons": {"r²SCAN+rVV10": 4.0, "PBEsol": 4.0, "rev-vdW-DF2": 4.0, "HSE06+D3(BJ)": 4.0}, "bulk_metal_cohesive_energy_eV": {"r²SCAN+rVV10": 4.88, "PBEsol": 5.66, "rev-vdW-DF2": 5.03}, "clean_slab_in_r²SCAN+rVV10": {"band_edges_from_the_vacuum_on_a_2x2_mesh_through_Gamma_eV": [-6.84, -2.35]}, "other_runs": "Those of the lone adatom, the clean slab and the other references are in this pair's record of two atoms, and each smaller cluster's in its own.", "notes_on_the_results": {"doubts": ["With 1 Fe a reacted structure lies lower in r²SCAN+rVV10, so the intact ones that the energies use are only metastable.", "The program questioned the state or energy of the flat cluster of 2 in HSE06+D3(BJ) (dispersion_reference_change)."]}, "run_times": ["relaxations with a learned potential, and not DFT, 4 runs (111 atoms): 1 to 18 s each on one shared H100.", "search for a cluster's structures on the learned potential PET-MAD-S v1.6.0 (111 atoms): 868 s on 8 vCPUs (AMD EPYC).", "search for a cluster's structures on the learned potential PET-OMat-S v1.0.0 (111 atoms): 394 s on 8 vCPUs (Intel Xeon).", "r²SCAN+rVV10 points of a first look at a cluster, in the DFT code, 5 runs (111 atoms): 253 to 497 s each on 8 vCPUs (AMD EPYC 9755, Intel Xeon).", "r²SCAN+rVV10 points of a first look at a cluster (first steps chosen on PET-MAD-S v1.6.0, corrected to them), in the DFT code, 6 runs (111 atoms): 346 to 889 s each on 8 vCPUs (AMD EPYC 9755, Intel Xeon).", "r²SCAN+rVV10 points of a first look at a cluster (first steps chosen on PET-OMat-S v1.0.0, corrected to them), in the DFT code, 8 runs (111 atoms): 539 to 1,643 s each on 8 vCPUs (AMD EPYC 9755, Intel Xeon).", "r²SCAN+rVV10 points that relax a cluster, in the DFT code, 5 runs (111 atoms): 486 to 1,984 s each on 8 vCPUs (AMD EPYC 9755, Intel Xeon).", "r²SCAN+rVV10 points that relax a cluster (first steps chosen on PET-MAD-S v1.6.0, corrected to them), in the DFT code, 3 runs (111 atoms): 842 to 2,855 s each on 8 vCPUs (AMD EPYC 9755, Intel Xeon).", "r²SCAN+rVV10 points that relax a cluster (first steps chosen on PET-OMat-S v1.0.0, corrected to them), in the DFT code (111 atoms): 1,344 s on 8 vCPUs (Intel Xeon).", "r²SCAN+rVV10 points that relax a cluster, with the search for lower states, in the DFT code, 3 runs (111 atoms): 1,599 to 5,171 s each on 16 vCPUs (Intel Xeon).", "PBEsol points that relax a cluster, with the search for lower states, in the DFT code, 2 runs (111 atoms): 1,918 to 2,073 s each on 16 vCPUs (Intel Xeon).", "rev-vdW-DF2 points that relax a cluster, with the search for lower states, in the DFT code, 2 runs (111 atoms): 729 to 1,097 s each on 16 vCPUs (AMD EPYC, Intel Xeon).", "r²SCAN+rVV10 single points of a cluster lifted off its slab, with the search for lower states, in the DFT code, 2 runs (3 atoms): 491 to 1,215 s each on 8 vCPUs (AMD EPYC 9755)."]}